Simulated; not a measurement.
{"material": "amorphous Si₅₄La₄₆ oxynitride with 39% N", "family": "silicate, aluminate and oxynitride glasses", "design": {"Al": 0, "Mg": 0, "Sr": 0, "La": 46, "Y": 0, "Sc": 0, "Ta": 0, "Ti": 0, "nitrogen": 39}, "nominal_atomic_percent": {"Si": 21.76, "La": 18.54, "O": 36.41, "N": 23.28}, "method": "One small cell of this glass, which a learned potential quenched from the melt. r²SCAN in the DFT code relaxed the atoms without spin, in a cell whose volume the potential had set, and HSE06 was run on the result. A gap lies between a cell's highest filled and lowest empty levels at Γ, so tail and defect states count. The formation energy is from the elements' crystals and O₂ and N₂ molecules, with no correction. The quench is many orders of magnitude faster than any real melt's, and the glass has no hydrogen or pores, so a deposited film may be denser or lighter. This composition may crystallise, unmix or lose nitrogen when it is really melted.", "check_against_measurements": "None of these values has been checked against measurements.", "atoms_in_the_cell": {"La": 15, "N": 19, "O": 28, "Si": 17}, "shows_crystalline_order": false, "formation_energy_ev_per_atom": -2.52, "r2scan_gap_ev": 3.281, "hse06_gap_ev": 4.18, "relaxation": {"converged": true, "steps": 12, "energy_change_ev": -0.187, "largest_force_left_ev_per_angstrom": 0.049}, "structure_from_the_learned_potential": {"cubic_cell_side_angstrom": 10.432, "positions_angstrom": {"La": [[8.556, 6.38, 0.321], [2.183, 0.954, 5.507], [9.309, 9.988, 9.93], [9.68, 8.38, 6.671], [0.71, 4.454, 7.433], [4.202, 6.138, 8.387], [0.325, 5.669, 3.265], [5.553, 8.597, 5.712], [1.193, 2.163, 1.145], [3.104, 9.828, 8.568], [5.65, 8.786, 1.537], [1.832, 9.0, 2.535], [7.375, 5.4, 4.575], [7.572, 2.284, 1.574], [6.539, 1.67, 7.488]], "N": [[2.59, 6.349, 3.918], [7.111, 9.618, 3.191], [10.306, 2.363, 6.316], [1.18, 6.638, 0.869], [7.677, 2.881, 9.407], [4.305, 2.744, 1.863], [10.399, 2.064, 9.164], [1.112, 0.832, 3.145], [5.111, 4.562, 3.431], [5.046, 3.612, 8.765], [7.246, 7.999, 7.713], [2.543, 4.507, 9.713], [9.892, 9.113, 3.45], [3.875, 5.724, 1.47], [8.732, 1.325, 4.045], [8.419, 6.808, 2.667], [6.405, 4.454, 0.798], [7.441, 8.591, 0.026], [0.934, 10.341, 7.474]], "O": [[0.923, 6.65, 5.95], [7.952, 7.893, 5.033], [7.626, 3.085, 5.786], [8.776, 0.418, 7.727], [6.669, 0.243, 5.635], [5.937, 10.179, 8.579], [2.17, 8.831, 4.853], [9.472, 3.991, 4.246], [3.431, 1.748, 9.982], [1.626, 4.278, 1.914], [3.629, 10.416, 1.476], [3.566, 7.204, 6.412], [2.275, 7.539, 8.897], [2.624, 2.873, 7.622], [6.929, 5.547, 8.891], [3.956, 10.255, 6.59], [9.436, 0.728, 1.547], [1.181, 9.28, 0.153], [10.055, 7.721, 9.213], [5.906, 0.877, 0.673], [8.707, 5.907, 6.756], [9.5, 3.46, 0.9], [9.725, 4.753, 9.141], [3.761, 2.403, 4.694], [6.053, 6.0, 6.464], [5.002, 8.025, 9.464], [6.143, 1.856, 3.602], [5.102, 7.318, 3.482]], "Si": [[9.908, 0.369, 3.139], [1.09, 7.718, 9.985], [6.459, 4.057, 9.57], [4.962, 4.386, 1.627], [4.384, 1.321, 0.903], [10.26, 1.21, 7.63], [2.287, 5.3, 0.789], [6.478, 8.716, 9.047], [7.16, 0.589, 4.158], [8.356, 8.347, 3.477], [2.339, 7.271, 5.34], [9.316, 3.267, 9.685], [7.319, 6.333, 7.463], [4.752, 2.828, 3.573], [9.08, 2.659, 5.164], [3.412, 3.191, 9.003], [4.086, 6.052, 3.224]]}}, "structure_relaxed_by_dft": {"cubic_cell_side_angstrom": 10.432, "positions_angstrom": {"La": [[8.595, 6.291, 0.323], [2.265, 0.964, 5.543], [9.103, 10.008, 9.841], [9.592, 8.457, 6.585], [0.71, 4.482, 7.377], [4.19, 6.191, 8.481], [0.318, 5.688, 3.292], [5.502, 8.564, 5.748], [1.13, 2.124, 1.137], [2.946, 9.896, 8.689], [5.643, 8.798, 1.539], [1.817, 9.026, 2.552], [7.344, 5.403, 4.563], [7.575, 2.246, 1.541], [6.407, 1.608, 7.425]], "N": [[2.6, 6.378, 3.925], [7.16, 9.633, 3.119], [10.362, 2.394, 6.273], [1.118, 6.637, 0.887], [7.648, 2.831, 9.359], [4.256, 2.752, 1.898], [10.369, 1.959, 9.134], [1.109, 0.843, 3.181], [5.125, 4.562, 3.403], [5.006, 3.634, 8.75], [7.235, 7.97, 7.707], [2.518, 4.529, 9.721], [9.891, 9.115, 3.567], [3.842, 5.724, 1.47], [8.738, 1.331, 4.051], [8.513, 6.783, 2.695], [6.38, 4.408, 0.778], [7.382, 8.328, 0.095], [1.026, 10.371, 7.364]], "O": [[0.897, 6.823, 5.86], [7.85, 7.876, 4.986], [7.631, 3.055, 5.813], [8.878, 0.347, 7.516], [6.651, 0.186, 5.58], [6.638, 10.283, 8.859], [2.495, 8.899, 4.853], [9.44, 4.014, 4.244], [3.396, 1.779, 9.99], [1.586, 4.268, 1.912], [3.525, 0.013, 1.46], [3.528, 7.126, 6.473], [2.245, 7.549, 8.972], [2.601, 2.902, 7.623], [6.924, 5.518, 8.874], [4.185, 10.36, 6.893], [9.445, 0.668, 1.551], [1.098, 9.301, 0.18], [10.004, 7.75, 9.244], [5.826, 0.856, 0.74], [8.705, 5.904, 6.728], [9.488, 3.425, 0.821], [9.7, 4.676, 9.044], [3.884, 2.429, 4.796], [6.044, 5.995, 6.459], [4.95, 8.278, 9.335], [6.156, 1.852, 3.565], [5.131, 7.284, 3.49]], "Si": [[9.915, 0.36, 3.171], [1.027, 7.747, 10.021], [6.444, 4.016, 9.538], [4.939, 4.376, 1.62], [4.314, 1.337, 0.927], [10.306, 1.195, 7.551], [2.234, 5.306, 0.797], [6.541, 8.688, 9.07], [7.17, 0.58, 4.128], [8.363, 8.329, 3.464], [2.384, 7.323, 5.338], [9.296, 3.195, 9.601], [7.317, 6.303, 7.446], [4.777, 2.834, 3.584], [9.079, 2.67, 5.168], [3.383, 3.22, 9.004], [4.083, 6.052, 3.222]]}}, "run_times": ["a learned potential's quench at 7 K/ps in LAMMPS, 4 melts to a run, 4 runs (397 to 402 atoms): 4,176 to 4,392 s each on 4 vCPUs (AMD EPYC).", "a learned potential's quench of 6 small cells in LAMMPS (82 atoms): 192 s on 4 vCPUs (AMD EPYC).", "r²SCAN relaxation, 6 runs (79 to 82 atoms): 43 to 72 s each on 16 vCPUs (Intel Xeon).", "r²SCAN single point, 6 runs (79 to 82 atoms): 9 to 13 s each on 16 vCPUs (Intel Xeon).", "HSE06 single point, 6 runs (79 to 82 atoms): 23 to 42 s each on 16 vCPUs (Intel Xeon)."]}